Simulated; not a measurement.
{"formula": "MnAl10", "space_group": "Fd-3m", "property": "Bader charges", "method": {"name": "r²SCAN, with Bader's analysis of the density", "program": "our DFT code", "known_error": "In our tests on over 100 crystals, our DFT code's and VASP's mean charges of an element differed by 0.01 e in the median, and by about 0.3 e at most, in perchlorates, where our DFT code's match a calculation with all the electrons."}, "notes": ["Sites are numbered by element in the order of the structure's list, and are given only where an element's atoms differ by 0.05 e or more.", "A Bader charge is not an oxidation state: in a salt it's usually smaller, and in an alloy it also counts how the atoms share the space.", "Our own script averages the atoms' charges, and gives any maximum of the density on a bond between two like atoms of a non-metal or metalloid to those atoms.", "Electrons between the atoms, as in an electride, count as an atom's unless the density has a maximum there.", "The remaining notes are on the crystal's structure and ground state.", "r²SCAN can give a metal moments that are too large, or that the real one lacks, and can choose the wrong order."], "values": {"mean_charges_e": {"Mn": -2.29, "Al": 0.23}, "charges_of_unlike_sites_e": {"Al1": 0.23, "Al2": 0.46, "Al3": 0.11}, "mean_basin_volumes_Å3": {"Mn": 21.7, "Al": 16.0}}, "structure": {"origin_choice": 2, "cell": {"a": 14.267}, "sites": [["Mn", "16c", 0, 0, 0], ["Al", "16d", 0.5, 0.5, 0.5], ["Al", "48f", 0.2628, 0.125, 0.125], ["Al", "96g", 0.0594, 0.0594, 0.8237]], "relaxed_in": "r²SCAN", "starting_structure": "a guess, made by putting other elements into another crystal's structure, and relaxing or resizing it with learned potentials"}, "ground_state": {"method": "r²SCAN", "program": "our DFT code", "energy_above_hull_meV_per_atom": 59, "magnetic_order": "ferromagnetic"}, "run_times": {"this_property": ["Our DFT code, r²SCAN single point with Bader charges (44 atoms, 5×5×5 k-mesh, spin-polarised): 2.8 min on 16 vCPUs (AMD EPYC)."]}}